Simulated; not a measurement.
{"formula": "SrPdGa", "space_group": "P2_1/c", "property": "orbital make-up of the electronic states", "method": {"name": "r²SCAN, with Löwdin's projections of the states", "program": "our DFT code", "known_error": "In our tests on 61 crystals, our DFT code and VASP agreed within 0.05 eV on a centre and 1 point on a share nine times in ten, but another choice of orbitals often changes a share by 10 to 60% of itself, and typically moves a centre by 0.1 eV, or by 0.3 for an early metal's d and 0.7 for a metal's p."}, "notes": ["Our DFT code projects the states on free atoms' orbitals, made orthogonal by Löwdin's method, and our own script averages over energy, so counts and shares are approximate.", "A shell's centre is the mean energy of the middle 80% of its filled states, over all its element's atoms, and its marks are the means around their 10% and 90% points. Its count includes its share of the bonds, so a formally empty shell has one too.", "Energies are from the Fermi level, and states are counted down to −12 eV, or −17 for Ga 4s and Ga 4p. A shell may have gaps between its marks, so its centre is a mean and needn't be a level. Weight in a distant band can pull a mark far out, and the centre too.", "Densities of states are of both spins, and are converged to about 5%, except beside narrow peaks and in dips. Those at the Fermi level are averaged over about 0.1 eV, so beside a steep edge they take in its tail.", "The rest of the states lies in shells that aren't named, such as most elements' outer s, or in no orbital, as between the atoms. Most metals' empty p shells aren't projected on, so their neighbours' counts and shares take in part of that weight.", "The empty d shell of Sr is projected on for the shares, and not for the counts.", "The d shell of Sr is wide enough to take in part of the neighbours' states, so its weight at the Fermi level can be too high."], "caution": "The crystal's structure or ground state is in some doubt; see the notes after the results.", "structure": {"cell": {"a": 6.191, "b": 6.283, "c": 8.12, "beta": 115.52}, "sites": [["Sr", "4e", 0.2048, 0.1433, 0.3844], ["Pd", "4e", 0.3896, 0.6048, 0.3107], ["Ga", "4e", 0.2479, 0.6387, 0.5542]], "relaxed_in": "r²SCAN", "starting_structure": "a guess, made by putting other elements into another crystal's structure, and relaxing or resizing it with learned potentials"}, "values": {"filled_shells": {"Pd 4d": {"electrons_per_atom": 9.4, "centre_eV": -3.06, "lower_mark_eV": -4.1, "upper_mark_eV": -2.2}, "Ga 4s": {"electrons_per_atom": 1.4, "centre_eV": -6.17, "lower_mark_eV": -7.5, "upper_mark_eV": -1.8}, "Ga 4p": {"electrons_per_atom": 2.5, "centre_eV": -1.95, "lower_mark_eV": -4.2, "upper_mark_eV": -0.3}}, "states_at_the_fermi_level_per_eV_per_atom": 0.36, "mean_states_per_eV_per_atom_in_ranges_from_the_fermi_level": {"−1.5 to 0 eV": 0.47, "−0.3 to 0 eV": 0.48, "0 to 0.3 eV": 0.4, "0 to 1.5 eV": 0.42}, "shares_at_the_fermi_level_percent": {"Ga 4p": 51, "Sr 4d": 26, "Pd 4d": 12, "Ga 4s": 3, "the rest": 9}, "states_at_the_fermi_level_per_eV_per_atom_of_its_element": {"Sr 4d": 0.27, "Pd 4d": 0.12, "Ga 4s": 0.03, "Ga 4p": 0.55}}, "ground_state": {"method": "r²SCAN", "program": "our DFT code", "energy_above_hull_meV_per_atom": 0, "magnetic_order": "none"}, "notes_on_the_results": {"notes": ["Within 1.5 eV of the Fermi level the density of states, per eV and atom and averaged over about 0.1 eV, is highest (0.61) at −0.45 eV. Within 1.5 eV of the Fermi level it is lowest (0.31) at −0.95 eV.", "The remaining notes are on the crystal's structure and ground state.", "Learned potentials relaxed some other structures of this formula and put them higher, and DFT didn't calculate them, so one may still be lower."]}, "run_times": {"this_property": ["Our DFT code, r²SCAN single point with density of states, 2 runs (12 atoms, 180 k-points, 1,188-point k-mesh for the density of states): 57 to 61 s each on 16 vCPUs (AMD EPYC).", "Of these, the runs added for the analysis of the shells (methods run: r²SCAN) used 15 vCPU-minutes.", "Of these, the runs added for the analysis of the Fermi level (methods run: r²SCAN) used 16 vCPU-minutes.", "A calculation may also rest on runs that weren't added for it."]}}